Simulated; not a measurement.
{"material": "amorphous Sb₂₃Si₉Ge₇Se₃₄.₂S₂₆.₈", "family": "chalcogenide glasses", "design": {"Ge": 7, "As": 0, "Sb": 23, "Si": 9, "Ga": 0, "chalcogens": {"Se": 56, "S": 44}}, "nominal_atomic_percent": {"Sb": 23, "Si": 9, "Ge": 7, "Se": 34.16, "S": 26.84}, "method": "One small cell of this glass, which a learned potential quenched from the melt. r²SCAN-D3 in the DFT code relaxed the atoms without spin, in a cell whose volume the potential had set, and HSE06 was run on the result. A gap lies between a cell's highest filled and lowest empty levels at Γ. The gap without tail states leaves about four orbitals per hundred atoms out of each band. The formation energy is from the elements' crystals, with no correction. The quench is many orders of magnitude faster than any real melt's, and the glass has no hydrogen or pores, so a deposited film may be denser or lighter. This composition may crystallise or unmix when it is really melted. In tests r²SCAN-D3 lowered the potential's resting cells by 20 to 75 meV/atom, so the potential's structures are approximate.", "check_against_measurements": "None of these values has been checked against measurements.", "atoms_in_the_cell": {"Ge": 5, "S": 21, "Sb": 18, "Se": 27, "Si": 7}, "shows_crystalline_order": false, "formation_energy_ev_per_atom": -0.304, "r2scan_gap_ev": 1.33, "r2scan_gap_without_tail_states_ev": 2.061, "hse06_gap_ev": 1.782, "hse06_gap_without_tail_states_ev": 2.516, "relaxation": {"converged": true, "steps": 22, "energy_change_ev": -2.587, "largest_force_left_ev_per_angstrom": 0.042}, "structure_from_the_learned_potential": {"cubic_cell_side_angstrom": 13.304, "positions_angstrom": {"Ge": [[2.707, 7.001, 3.771], [4.964, 12.815, 2.761], [7.073, 10.596, 8.8], [12.731, 11.036, 10.041], [11.314, 12.204, 7.328]], "S": [[6.228, 6.542, 4.718], [9.568, 2.082, 1.276], [13.027, 10.129, 3.756], [10.977, 3.586, 4.079], [1.417, 12.714, 5.167], [12.138, 9.334, 11.353], [3.189, 4.44, 10.348], [9.075, 9.784, 9.299], [9.838, 7.821, 6.069], [12.308, 2.682, 9.705], [8.419, 13.007, 12.334], [6.152, 5.58, 9.03], [6.464, 9.13, 7.24], [4.385, 11.625, 0.962], [11.889, 0.613, 12.566], [12.572, 0.801, 2.911], [2.196, 7.819, 5.9], [1.66, 7.688, 9.291], [10.192, 11.849, 1.539], [9.298, 2.531, 11.044], [4.228, 7.262, 11.581]], "Sb": [[3.533, 0.197, 6.104], [10.67, 1.132, 4.443], [1.878, 0.862, 10.652], [7.929, 4.826, 4.312], [9.946, 9.655, 4.42], [13.094, 7.45, 5.63], [7.821, 11.518, 0.902], [8.353, 7.789, 8.035], [10.416, 4.285, 9.736], [1.983, 11.61, 1.385], [2.157, 10.641, 4.173], [12.699, 7.259, 10.147], [3.976, 2.23, 0.574], [3.706, 4.518, 7.001], [12.907, 8.624, 1.79], [0.651, 3.443, 5.304], [6.853, 3.148, 8.689], [11.847, 2.868, 1.848]], "Se": [[10.653, 12.59, 9.716], [3.017, 4.528, 4.452], [5.729, 2.994, 6.359], [5.852, 7.491, 1.218], [5.601, 10.666, 10.637], [13.077, 5.213, 6.979], [7.155, 0.207, 2.447], [3.167, 11.878, 8.155], [0.593, 6.119, 12.161], [9.131, 6.47, 2.685], [9.391, 11.649, 6.023], [6.516, 4.471, 12.281], [7.408, 9.711, 3.67], [0.21, 6.393, 3.164], [1.421, 11.671, 11.226], [6.628, 3.671, 2.361], [3.497, 1.365, 3.008], [4.532, 0.972, 10.723], [12.905, 10.47, 7.727], [4.985, 11.595, 4.823], [1.57, 1.709, 13.115], [1.963, 9.076, 0.847], [12.085, 1.034, 6.617], [2.049, 2.513, 7.391], [6.84, 12.86, 8.135], [3.414, 4.743, 0.986], [9.173, 3.632, 7.57]], "Si": [[7.172, 7.541, 3.084], [2.403, 6.409, 10.821], [5.035, 5.427, 10.828], [10.035, 0.264, 0.287], [11.042, 1.359, 10.74], [5.641, 5.203, 1.0], [4.967, 12.489, 9.405]]}}, "structure_relaxed_by_dft": {"cubic_cell_side_angstrom": 13.304, "positions_angstrom": {"Ge": [[2.927, 6.644, 3.827], [4.868, 12.753, 2.598], [7.124, 10.595, 8.714], [12.982, 10.837, 10.082], [12.185, 12.254, 6.72]], "S": [[6.6, 6.734, 4.908], [9.516, 1.924, 0.933], [12.939, 10.175, 3.885], [11.015, 3.683, 3.6], [1.433, 12.984, 5.183], [12.222, 9.429, 11.618], [3.208, 4.471, 10.649], [8.998, 9.59, 9.246], [10.137, 8.036, 5.907], [12.45, 2.751, 9.88], [8.404, 12.731, 12.01], [5.982, 6.157, 9.304], [6.502, 9.451, 6.922], [4.184, 11.517, 0.883], [11.901, 0.274, 12.422], [12.305, 0.613, 2.914], [2.637, 7.501, 6.039], [1.631, 7.527, 9.477], [10.045, 11.697, 1.378], [9.305, 1.933, 10.579], [3.948, 7.359, 11.911]], "Sb": [[3.577, 0.436, 6.136], [10.314, 1.259, 4.253], [1.912, 0.704, 10.592], [8.214, 4.947, 4.208], [10.07, 9.805, 4.211], [0.214, 7.385, 5.87], [7.684, 11.334, 0.686], [8.278, 7.885, 7.53], [10.382, 4.102, 10.162], [1.825, 11.481, 1.643], [2.249, 10.761, 4.412], [12.593, 7.462, 10.167], [3.982, 2.202, 0.496], [3.28, 4.602, 7.124], [12.865, 8.521, 2.076], [0.261, 3.074, 5.515], [6.874, 3.841, 8.924], [11.836, 2.589, 1.537]], "Se": [[11.31, 12.481, 9.297], [2.971, 4.24, 4.593], [5.679, 3.488, 6.692], [5.628, 7.517, 1.511], [5.538, 10.602, 10.493], [12.981, 5.104, 7.064], [7.021, 0.156, 2.063], [3.213, 11.976, 8.022], [0.303, 6.032, 12.282], [9.157, 6.637, 2.49], [9.849, 11.899, 5.721], [6.485, 4.673, 12.474], [7.426, 9.913, 3.459], [0.289, 6.325, 3.402], [1.629, 11.51, 11.269], [6.526, 3.745, 2.631], [3.358, 1.244, 2.834], [4.503, 1.003, 10.618], [12.908, 9.717, 8.033], [4.875, 11.692, 4.708], [1.605, 1.721, 12.976], [1.916, 8.914, 1.165], [11.494, 1.612, 6.569], [1.856, 2.306, 7.504], [6.93, 12.936, 8.198], [3.334, 4.663, 1.145], [9.195, 4.394, 7.852]], "Si": [[7.238, 7.706, 3.117], [2.212, 6.334, 11.133], [4.947, 5.671, 11.1], [9.938, 0.039, 0.007], [11.264, 1.116, 10.546], [5.547, 5.239, 1.216], [4.998, 12.494, 9.342]]}}, "run_times": ["a learned potential's quench at 0.5 K/ps in LAMMPS, 4 melts to a run, 4 runs (399 to 401 atoms): 4,468 to 4,706 s each on 4 vCPUs (Intel Xeon).", "a learned potential's quench of 6 small cells in LAMMPS (79 atoms): 231 s on 4 vCPUs (AMD EPYC).", "r²SCAN-D3 relaxation, 6 runs (77 to 79 atoms): 190 to 430 s each on 16 vCPUs (AMD EPYC, Intel Xeon).", "r²SCAN-D3 single point, 6 runs (77 to 79 atoms): 10 to 22 s each on 16 vCPUs (AMD EPYC, Intel Xeon).", "HSE06 single point, 6 runs (77 to 79 atoms): 26 to 43 s each on 16 vCPUs (AMD EPYC, Intel Xeon)."]}